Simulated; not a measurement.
{"formula": "Y3ZrSb5", "space_group": "P6_3/mcm", "property": "orbital make-up of the electronic states", "method": {"name": "r²SCAN+rVV10, with Löwdin's projections of the states", "program": "our DFT code", "known_error": "In our tests on 61 crystals, our DFT code and VASP agreed within 0.05 eV on a centre and 1 point on a share nine times in ten, but another choice of orbitals often changes a share by 10 to 60% of itself, and typically moves a centre by 0.1 eV, or by 0.3 for an early metal's d and 0.7 for a metal's p."}, "notes": ["Our DFT code projects the states on free atoms' orbitals, made orthogonal by Löwdin's method, and our own script averages over energy, so counts and shares are approximate.", "A shell's centre is the mean energy of the middle 80% of its filled states, over all its element's atoms, and its marks are the means around their 10% and 90% points. Its count includes its share of the bonds, so a formally empty shell has one too.", "Energies are from the Fermi level, and states are counted down to −17 eV. A shell may have gaps between its marks, so its centre is a mean and needn't be a level. Weight in a distant band can pull a mark far out, and the centre too.", "Densities of states are of both spins, and are converged to about 5%, except beside narrow peaks and in dips. Those at the Fermi level are averaged over about 0.1 eV, so beside a steep edge they take in its tail.", "The rest of the states lies in shells that aren't named, such as most elements' outer s, or in no orbital, as between the atoms. Most metals' empty p shells aren't projected on, so their neighbours' counts and shares take in part of that weight.", "The d shell of Y is wide enough to take in part of the neighbours' states, so its weight in the filled states and at the Fermi level can be too high.", "These states are calculated without spin–orbit coupling, which would split Sb 5p."], "structure": {"cell": {"a": 9.306, "c": 6.202}, "sites": [["Y", "6g", 0.3821, 0, 0.25], ["Zr", "2b", 0, 0, 0], ["Sb", "4d", "1/3", "2/3", 0], ["Sb", "6g", 0.7313, 0, 0.25]], "relaxed_in": "r²SCAN+rVV10", "starting_structure": "a guess, made by putting other elements into another crystal's structure, and relaxing or resizing it with learned potentials"}, "values": {"filled_shells": {"Y 4d": {"electrons_per_atom": 2.1, "centre_eV": null, "lower_mark_eV": null, "upper_mark_eV": -0.7}, "Zr 4d": {"electrons_per_atom": 3.2, "centre_eV": -2.33, "lower_mark_eV": -6.3, "upper_mark_eV": -0.7}, "Sb 5s": {"electrons_per_atom": 1.6, "centre_eV": -9.46, "lower_mark_eV": -10.8, "upper_mark_eV": -5.8}, "Sb 5p": {"electrons_per_atom": 3.6, "centre_eV": -2.76, "lower_mark_eV": -5.0, "upper_mark_eV": -0.8}}, "states_at_the_fermi_level_per_eV_per_atom": 0.39, "mean_states_per_eV_per_atom_in_ranges_from_the_fermi_level": {"−1.5 to 0 eV": 0.57, "−0.3 to 0 eV": 0.3, "0 to 0.3 eV": 0.4, "0 to 1.5 eV": 0.48}, "shares_at_the_fermi_level_percent": {"Sb 5p": 55, "Y 4d": 25, "Zr 4d": 14, "Sb 5s": 2, "the rest": 4}, "states_at_the_fermi_level_per_eV_per_atom_of_its_element": {"Y 4d": 0.3, "Zr 4d": 0.48, "Sb 5s": 0.011, "Sb 5p": 0.39}}, "ground_state": {"method": "r²SCAN+rVV10", "program": "our DFT code", "energy_above_hull_meV_per_atom": 105, "magnetic_order": "none"}, "notes_on_the_results": {"notes": ["Part of Y 4d lies far down, among the s bands, which pull its lower mark down to −8.4 eV, and can pull its centre too, which comes out at −2.84 eV, so neither is given as a value.", "Within 1.5 eV of the Fermi level the density of states, per eV and atom and averaged over about 0.1 eV, is highest (0.93) at +0.95 eV. Within 1.5 eV of the Fermi level it is lowest (0.054) at +0.50 eV."]}, "run_times": {"this_property": ["Our DFT code, r²SCAN+rVV10 single point with density of states (18 atoms, 150 k-points, 704-point k-mesh for the density of states): 38 s on 16 vCPUs (Intel Xeon)."]}}